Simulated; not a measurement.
{"material": "Fm-3m MnS(100) on I4₁/a CaWO₄(001)", "family": "junctions of semiconductors and insulators", "design": {"substrate": "CaWO4", "film": "MnS", "fit": 1}, "method": "One abrupt interface between two stoichiometric slabs in vacuum, at 0 K, with the film strained to the substrate. Indices are on the axes of each space group's standard setting. Each crystal was relaxed beforehand in r²SCAN+rVV10 in VASP. The learned potential PET-MAD ranked its faces and endings, and with D3 chose the arrangement, and but for magnetic metals and some other magnets set the film's thinning and inner displacements and each slab's far face, which DFT holds as they are. r²SCAN+rVV10 in our DFT code (PAW, 480 eV, dipole correction) relaxed up to 6 Å on each side of the interface, and the same atoms of each slab alone, for up to three pairs of endings. The values are those of the pair with the highest work of separation less the cost of its two cuts, which is the potential's less what the bare slabs gain in DFT. Band edges are those of the unstrained bulk crystals in HSE06, plus any spin–orbit shift from r²SCAN in VASP, lined up by the atoms' potentials in each slab's middle, and followed to the interface along any field there.", "check_against_measurements": {"summary": "The valence offsets were compared with published measurements on 103 pairs, whatever face was measured, and the conduction offsets on 40, many of them derived from measured gaps. They were 0.91 and 0.93 eV off (root mean square). Half of the valence offsets were within 0.38 eV, but 19 missed by over 1 eV, and the worst by 3.9 eV. Sorted afterwards, those with a face that is said to be made neutral by a partly filled plane, or with a warning of a field, did no better than predicting no change, and those with a gap of over 6 eV were about 1.2 eV off. The work and the dipole are unchecked. About a fifth of the library was added after this comparison: most of its magnets, ordered alloys and semimetals, every crystal of over 24 atoms, and those with Pr, Nd or a noble gas.", "properties": {"valence offset": {"bar": "missed, with a mean error in a change of 0.92 eV, against a bar of 0.35 and 1.76 for predicting no change", "least_change_taken_as_resolved": "0.95 eV"}, "conduction offset": {"bar": "missed, with a mean error in a change of 0.70 eV, against a bar of 0.35 and 1.42 for predicting no change", "least_change_taken_as_resolved": "0.95 eV"}}}, "known_limit": "Our DFT code often warns that a k-mesh, which is shifted off Γ, lacks the crystal's symmetry. For 107 bulk crystals with that warning, the HSE06 gaps were within 0.1 eV of VASP's. Its effect on the slabs is untested.", "warnings": ["HSE06 can miss a magnet's gap by over 1 eV. It makes those of iron(III)'s and chromium(III)'s oxides too wide, and those of manganese(II)'s compounds too narrow.", "Nothing tests how far the two crystals would react in time, or whether this interface could be grown. Other faces, endings or oxygen contents can give very different values."], "substrate": {"formula": "CaWO4", "space_group": "I4_1/a", "lattice_lengths_A": [5.222, 5.222, 11.258], "face": "(001)", "cells_in_the_ending": 1, "outer_planes_before_relaxing": "O₂, CaW at 1.0 Å, O₂ at 2.0 Å, O₂ at 2.8 Å", "on_the_relaxed_bare_face": "each element's outermost atom lies at a depth of 0.0 Å for O, 1.0 Å for Ca and 1.0 Å for W", "hse06_gap_eV": 5.58, "r2scan_rvv10_gap_without_spin_orbit_coupling_eV": 4.54, "spin_orbit_coupling_included": true, "bare_ionisation_energy_eV": 8.59, "bare_electron_affinity_eV": 3.0}, "film": {"formula": "MnS", "space_group": "Fm-3m", "lattice_lengths_A": [5.145, 5.145, 5.145], "face": "(100)", "cells_in_the_ending": 1, "outer_planes_before_relaxing": "Mn₂S₂, Mn₂S₂ at 2.6 Å", "on_the_relaxed_bare_face": "each element's outermost atom lies at a depth of 0.0 Å for S and 0.2 Å for Mn", "space_group_note": "The group is that without the spins. The cell was relaxed in a magnetic order of lower symmetry.", "note": "The lattice lengths are the unstrained crystal's, and the bare levels the strained film's.", "hse06_gap_eV": 2.82, "r2scan_rvv10_gap_without_spin_orbit_coupling_eV": 1.64, "spin_orbit_coupling_included": false, "bare_ionisation_energy_eV": 5.31, "bare_electron_affinity_eV": 2.49}, "fit": "2 cells of MnS(100) on 2 of CaWO₄(001), with [01-1] along [110], in 54.5 Å² and 140 atoms; the film is strained by +1.7% and +1.3% in the plane and −0.6% along its normal", "values": {"valence_offset_eV": 3.67, "conduction_offset_eV": 0.91, "work_of_separation_J_per_m2": 0.94, "shortest_distance_across_A": 2.16, "interface_dipole_eV": 0.4, "alignment": "staggered (type II), with the lower conduction edge in CaWO₄ and the higher valence edge in MnS"}, "standard_errors": {}, "definitions": {"valence_offset_eV": "The film's valence edge less the substrate's.", "conduction_offset_eV": "The film's conduction edge less the substrate's.", "work_of_separation_J_per_m2": "The energy to part the interface into two relaxed slabs, with the film still strained.", "shortest_distance_across_A": "The shortest distance between an atom of the substrate and one of the film.", "interface_dipole_eV": "How far joining raises the film's levels against the substrate's, from where a common vacuum level puts them."}, "search": ["the learned potential PET-MAD, with D3's dispersion, relaxed 32 placings, and has a work of separation of 1.12 J/m² for this one", "CaWO₄ ends, before relaxing and in one cell of its face, in O₂, CaW at 1.0 Å, O₂ at 2.0 Å, O₂ at 2.8 Å", "MnS ends, before relaxing and in one cell of its face, in Mn₂S₂, Mn₂S₂ at 2.6 Å", "the potential has no spin, and was given Mg in place of Mn"], "other_endings": [], "bonding": "shortest distance across 2.16 Å (Mn–O, the film's atom first); contacts within 1.17 times their covalent radii and 0.7 Å of both atoms' shortest: Mn–O 7.3 per nm² at 2.16 Å", "magnetism": ["bulk MnS is antiferromagnetic, with 4.3 µB on Mn, which came lowest from 3 collinear starts in VASP's r²SCAN before it was relaxed, by 76 meV for each magnetic atom; longer and non-collinear orders weren't tried, and the real crystal's may differ", "in our DFT code's spheres, which differ from VASP's, its magnetic atoms nearest the interface have 4.0 µB on Mn, against 4.3 µB on Mn at the bare face; inside the slab they have 4.3 µB on Mn", "MnS's cells are counted as magnetic ones, and its slab's moments needn't cancel", "with spins started as in the bulk, the joined cell has 0.0 µB, and its parts 0.0"], "moments_of_the_structures_atoms_bohr_magnetons": [0.0, 0.0, -0.0, 0.0, -0.0, -0.0, -0.0, -0.0, 0.0, 0.0, -0.0, -0.0, -0.0, -0.0, 0.0, 0.0, -0.0, -0.0, -0.0, -0.0, 0.0, 0.0, -0.0, -0.0, -0.0, 0.0, 0.0, 0.0, -0.0, 0.0, -0.0, 0.0, -0.0, 0.0, -0.0, 0.0, 0.0, 0.0, -0.0, -0.0, 0.01, -0.0, -0.0, 0.0, 0.0, 0.0, 0.0, 0.0, -0.0, -0.0, 0.0, 0.0, -0.0, -0.0, -0.0, -0.0, 0.0, 0.0, -0.0, -0.0, -0.0, -0.0, 0.0, -0.0, -0.0, -0.0, 0.0, -0.0, -0.0, 0.0, 0.0, -0.0, 0.0, -0.0, 0.0, -0.0, 0.0, -0.0, -0.0, -0.0, 0.0, 0.0, -0.01, 0.0, 4.3, 0.02, -4.3, -0.02, 4.34, -0.01, -4.34, 0.01, 4.3, 0.0, -4.29, -0.0, 4.3, -0.0, -4.3, 0.0, 4.28, -0.0, -4.28, 0.0, 4.3, 0.0, -4.31, 0.0, 4.03, -0.02, -4.03, 0.02, 4.3, 0.02, -4.3, -0.02, 4.34, -0.01, -4.34, 0.01, 4.3, 0.0, -4.29, -0.0, 4.3, -0.0, -4.3, 0.0, 4.28, -0.0, -4.28, 0.0, 4.31, -0.0, -4.3, -0.0, 4.03, -0.02, -4.03, 0.02], "structure": {"cell_A": [[5.222, 5.222, 0.0], [-5.222, 5.222, 0.0], [0.0, 0.0, 50.4]], "symbols": "O O Ca W O O O O Ca W O O O O Ca W O O O O Ca W O O O O Ca W O O O O Ca W O O O O Ca W O O O O Ca W O O O O Ca W O O O O Ca W O O O O Ca W O O O O Ca W O O O O Ca W O O O O Ca W O O Mn S Mn S Mn S Mn S Mn S Mn S Mn S Mn S Mn S Mn S Mn S Mn S Mn S Mn S Mn S Mn S Mn S Mn S Mn S Mn S Mn S Mn S Mn S Mn S Mn S Mn S Mn S Mn S", "substrate_atoms": 84, "positions_from_the_learned_potential_A": [[0.89, 4.07, 7.07], [-0.89, 6.39, 7.07], [2.61, 2.61, 8.08], [5.22, 5.23, 8.05], [3.93, 4.31, 8.95], [-3.93, 6.13, 8.96], [1.25, 3.47, 9.87], [-1.25, 6.97, 9.87], [-2.61, 5.22, 10.81], [-0.0, 2.61, 10.82], [-0.82, 9.08, 11.8], [0.82, 1.36, 11.8], [-1.79, 6.57, 12.68], [1.79, 3.87, 12.68], [0.0, 0.0, 13.66], [2.61, 2.61, 13.66], [1.35, 1.79, 14.64], [-1.35, 8.65, 14.64], [-1.35, 6.04, 15.5], [1.35, 4.4, 15.5], [0.0, 2.61, 16.47], [-2.61, 5.22, 16.47], [-3.43, 6.48, 17.45], [3.43, 3.96, 17.45], [0.82, 3.96, 18.31], [-0.82, 6.48, 18.31], [2.61, 2.61, 19.29], [0.0, 0.0, 19.29], [3.96, 4.4, 20.27], [-3.96, 6.04, 20.27], [1.27, 3.42, 21.18], [-1.27, 7.02, 21.18], [-2.61, 5.22, 22.11], [-0.0, 2.61, 22.13], [-0.82, 9.11, 23.09], [0.83, 1.34, 23.09], [-1.73, 6.6, 24.0], [1.74, 3.85, 24.04], [0.0, 10.44, 24.93], [-2.6, 7.83, 24.97], [1.45, 1.6, 25.86], [-1.38, 8.78, 25.86], [0.89, 9.29, 7.07], [-0.89, 1.17, 7.07], [2.61, 7.83, 8.08], [-0.0, 5.23, 8.05], [-1.29, 4.31, 8.95], [1.29, 6.13, 8.96], [1.25, 8.69, 9.87], [-1.25, 1.75, 9.87], [2.61, 5.22, 10.81], [-0.0, 7.83, 10.82], [-0.82, 3.86, 11.8], [0.82, 6.58, 11.8], [3.43, 6.57, 12.68], [-3.43, 3.87, 12.68], [0.0, 5.22, 13.66], [2.61, 7.83, 13.66], [1.35, 7.01, 14.64], [-1.35, 3.43, 14.64], [3.87, 6.04, 15.5], [-3.87, 4.4, 15.5], [-0.0, 7.83, 16.47], [2.61, 5.22, 16.47], [1.79, 6.48, 17.45], [-1.79, 3.96, 17.45], [0.82, 9.18, 18.31], [-0.82, 1.26, 18.31], [2.61, 7.83, 19.29], [0.0, 5.22, 19.29], [-1.26, 4.4, 20.27], [1.26, 6.04, 20.27], [1.27, 8.64, 21.18], [-1.27, 1.8, 21.18], [2.61, 5.22, 22.11], [-0.0, 7.83, 22.14], [-0.82, 3.89, 23.09], [0.83, 6.57, 23.09], [3.49, 6.6, 24.0], [-3.48, 3.85, 24.04], [0.0, 5.22, 24.93], [-2.6, 2.6, 24.97], [1.45, 6.82, 25.86], [-1.38, 3.56, 25.86], [1.38, 6.5, 43.15], [1.38, 3.89, 43.33], [-1.23, 3.89, 43.15], [-1.23, 1.28, 43.33], [1.38, 3.89, 40.73], [-1.23, 3.89, 40.65], [-1.23, 1.28, 40.73], [1.38, 6.5, 40.65], [-1.23, 3.89, 38.1], [-1.23, 1.28, 38.1], [1.38, 6.5, 38.1], [1.38, 3.89, 38.1], [-1.24, 1.27, 35.54], [1.37, 6.49, 35.54], [1.37, 3.88, 35.54], [-1.24, 3.88, 35.54], [1.36, 6.48, 32.99], [1.36, 3.87, 32.99], [-1.25, 3.87, 32.99], [-1.25, 1.26, 32.99], [1.35, 3.89, 30.38], [-1.26, 3.85, 30.43], [3.98, 6.46, 30.37], [1.37, 6.5, 30.43], [-1.27, 3.81, 27.9], [3.99, 6.4, 27.8], [1.37, 6.54, 27.9], [1.33, 3.95, 27.81], [-1.23, 9.11, 43.15], [-1.23, 6.5, 43.33], [-3.84, 6.5, 43.15], [-3.84, 3.89, 43.33], [-1.23, 6.5, 40.73], [-3.84, 6.5, 40.65], [-3.84, 3.89, 40.73], [-1.23, 9.11, 40.65], [-3.84, 6.5, 38.1], [-3.84, 3.89, 38.1], [-1.23, 9.11, 38.1], [-1.23, 6.5, 38.1], [-3.85, 3.88, 35.54], [-1.24, 9.1, 35.54], [-1.24, 6.49, 35.54], [-3.85, 6.49, 35.54], [-1.25, 9.09, 32.99], [-1.25, 6.48, 32.99], [-3.86, 6.48, 32.99], [-3.86, 3.87, 32.99], [-1.24, 6.46, 30.37], [-3.86, 6.5, 30.43], [-3.87, 3.89, 30.38], [-1.26, 9.07, 30.43], [-3.85, 6.54, 27.9], [-3.89, 3.95, 27.81], [-1.27, 9.03, 27.9], [-1.23, 6.4, 27.8]], "relaxed_positions_A": [[0.89, 4.07, 7.07], [-0.89, 6.39, 7.07], [2.61, 2.61, 8.08], [5.22, 5.23, 8.05], [3.93, 4.31, 8.95], [-3.93, 6.13, 8.96], [1.25, 3.47, 9.87], [-1.25, 6.97, 9.87], [-2.61, 5.22, 10.81], [-0.0, 2.61, 10.82], [-0.82, 9.08, 11.8], [0.82, 1.36, 11.8], [-1.79, 6.57, 12.68], [1.79, 3.87, 12.68], [0.0, 0.0, 13.66], [2.61, 2.61, 13.66], [1.35, 1.79, 14.64], [-1.35, 8.65, 14.64], [-1.35, 6.04, 15.5], [1.35, 4.4, 15.5], [0.0, 2.61, 16.47], [-2.61, 5.22, 16.47], [-3.43, 6.48, 17.45], [3.43, 3.96, 17.45], [0.82, 3.96, 18.31], [-0.82, 6.48, 18.31], [2.61, 2.61, 19.29], [0.0, 0.0, 19.29], [3.96, 4.4, 20.27], [-3.96, 6.04, 20.27], [1.24, 3.43, 21.15], [-1.24, 7.01, 21.14], [-2.61, 5.22, 22.11], [0.0, 2.61, 22.14], [-0.86, 9.09, 23.09], [0.87, 1.36, 23.09], [-1.68, 6.58, 23.92], [1.71, 3.86, 23.96], [0.0, 10.44, 24.95], [-2.6, 7.82, 24.86], [1.49, 1.63, 25.83], [-1.42, 8.75, 25.82], [0.89, 9.29, 7.07], [-0.89, 1.17, 7.07], [2.61, 7.83, 8.08], [-0.0, 5.23, 8.05], [-1.29, 4.31, 8.95], [1.29, 6.13, 8.96], [1.25, 8.69, 9.87], [-1.25, 1.75, 9.87], [2.61, 5.22, 10.81], [-0.0, 7.83, 10.82], [-0.82, 3.86, 11.8], [0.82, 6.58, 11.8], [3.43, 6.57, 12.68], [-3.43, 3.87, 12.68], [0.0, 5.22, 13.66], [2.61, 7.83, 13.66], [1.35, 7.01, 14.64], [-1.35, 3.43, 14.64], [3.87, 6.04, 15.5], [-3.87, 4.4, 15.5], [0.0, 7.83, 16.47], [2.61, 5.22, 16.47], [1.79, 6.48, 17.45], [-1.79, 3.96, 17.45], [0.82, 9.18, 18.31], [-0.82, 1.26, 18.31], [2.61, 7.83, 19.29], [0.0, 5.22, 19.29], [-1.26, 4.4, 20.27], [1.26, 6.04, 20.27], [1.24, 8.65, 21.15], [-1.24, 1.79, 21.14], [2.61, 5.22, 22.11], [0.0, 7.83, 22.14], [-0.86, 3.87, 23.09], [0.87, 6.58, 23.09], [3.54, 6.58, 23.92], [-3.51, 3.86, 23.96], [0.0, 5.22, 24.95], [-2.6, 2.6, 24.86], [1.49, 6.85, 25.83], [-1.42, 3.53, 25.82], [1.39, 6.52, 43.13], [1.39, 3.9, 43.31], [-1.22, 3.91, 43.13], [-1.22, 1.29, 43.31], [1.39, 3.91, 40.71], [-1.22, 3.9, 40.63], [-1.22, 1.3, 40.71], [1.39, 6.52, 40.63], [-1.22, 3.91, 38.08], [-1.22, 1.3, 38.08], [1.39, 6.52, 38.08], [1.39, 3.91, 38.08], [-1.23, 1.29, 35.52], [1.38, 6.51, 35.52], [1.38, 3.9, 35.52], [-1.23, 3.9, 35.52], [1.37, 6.5, 32.97], [1.37, 3.89, 32.97], [-1.24, 3.89, 32.97], [-1.24, 1.28, 32.97], [1.37, 3.92, 30.37], [-1.25, 3.86, 30.43], [4.0, 6.47, 30.37], [1.38, 6.52, 30.44], [-1.32, 3.78, 27.96], [4.0, 6.38, 27.8], [1.37, 6.53, 27.96], [1.3, 3.96, 27.81], [-1.22, 9.13, 43.13], [-1.22, 6.52, 43.31], [-3.83, 6.52, 43.13], [-3.83, 3.91, 43.31], [-1.22, 6.52, 40.71], [-3.83, 6.52, 40.63], [-3.83, 3.91, 40.71], [-1.22, 9.13, 40.63], [-3.83, 6.52, 38.08], [-3.83, 3.91, 38.08], [-1.22, 9.13, 38.08], [-1.22, 6.52, 38.08], [-3.84, 3.9, 35.52], [-1.23, 9.12, 35.52], [-1.23, 6.51, 35.52], [-3.84, 6.51, 35.52], [-1.24, 9.11, 32.97], [-1.24, 6.5, 32.97], [-3.85, 6.5, 32.97], [-3.85, 3.89, 32.97], [-1.22, 6.47, 30.37], [-3.84, 6.52, 30.44], [-3.86, 3.92, 30.37], [-1.25, 9.08, 30.43], [-3.86, 6.53, 27.96], [-3.93, 3.96, 27.81], [-1.32, 9.0, 27.96], [-1.22, 6.38, 27.81]], "largest_force_eV_per_A": 0.07}, "run_times": ["structure search with the learned potential PET-MAD and D3 (140 atoms): 355 s on 16 vCPUs (AMD EPYC).", "r²SCAN+rVV10 potentials and edges of a bulk crystal in our DFT code, 2 runs (4 to 12 atoms): 8 s each on 16 vCPUs (AMD EPYC, Intel Xeon).", "HSE06 band edges of a bulk crystal in our DFT code, 2 runs (4 to 12 atoms): 10 to 14 s each on 16 vCPUs (AMD EPYC, Intel Xeon).", "r²SCAN+rVV10 relaxation of a slab in our DFT code, 3 runs (56 to 140 atoms): 45 to 480 s each on 16 vCPUs (Intel Xeon).", "r²SCAN+rVV10 single point of a slab in our DFT code (140 atoms): 238 s on 60 vCPUs (Intel Xeon).", "r²SCAN+rVV10 single point of a slab in our DFT code, 2 runs (56 to 84 atoms): 69 to 108 s each on 16 vCPUs (Intel Xeon)."]}